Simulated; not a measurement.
{"series": "Adsorption of PH3 on amorphous Al₂O₃", "what_changes": "how the surface is ended", "about": "These values are gathered from the members' own records, and the series may have further members that aren't given here. A pair of members is compared in the methods that have both. The methods disagree on it if two put it in opposite orders, each by more than any stated margin, and it's otherwise too close to tell if one is within that margin. Signs are counted likewise. A percentage is null where the mean size is within the margin. Agreement between methods doesn't show that they're right.", "quantities": [{"quantity": "adsorption energy, in eV", "methods_and_checks": ["Plane-wave PAW DFT, with one adsorbate in a periodic slab's cell. A learned potential proposed the poses, r²SCAN+rVV10 relaxed the best, and the other functionals took its lowest structure, which they relaxed again on metals and left as it was elsewhere, so another form may be lower in them. Each value is for the lowest structure found in which the adsorbate stays whole, counted from the clean slab and the free adsorbate, and is negative for binding. A member that reacted in every start, or in effect in its lowest structure, is missing. Reactions weren't searched for and no barrier was calculated, so a member with no remark on a lower product may be only metastable too. Members can also differ in their cell, as each one's coverage shows, and unlike surfaces in their slab's thickness and in how fully they're ended."], "members": [{"member": "bare amorphous Al₂O₃", "note": "0.9 per nm²; P bonded to the surface's Al at 2.58 Å; its class is unchecked against measurements. ", "rev-vdW-DF2": -0.77, "RPBE-D3": -0.76, "HSE06-D3": -0.93, "ωB97M-V": -0.8}, {"member": "amorphous Al₂O₃ with 7.2 F per nm²", "note": "0.9 per nm²; P bonded to the surface's Al at 2.54 Å; counted from a metastable form of the clean slab; its class is unchecked against measurements", "r²SCAN+rVV10": -0.86, "rev-vdW-DF2": -0.8, "RPBE-D3": -0.81, "HSE06-D3": -0.94, "ωB97M-V": -0.82}, {"member": "amorphous Al₂O₃ with 7.2 OH per nm²", "note": "0.9 per nm²; P bonded to the surface's Al at 2.64 Å; counted from a metastable form of the clean slab; its class is unchecked against measurements", "r²SCAN+rVV10": -0.5, "rev-vdW-DF2": -0.46, "RPBE-D3": -0.47, "HSE06-D3": -0.57, "ωB97M-V": -0.49}]}]}